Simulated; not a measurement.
{"subject": "Diffusion of S in place of Cu, with one Cu vacancy, along the (101)[010] symmetric tilt boundary of CuAl2 (θ phase)", "series": ["Vacancies, alone or with a guest, diffusing along the (101)[010] symmetric tilt boundary of CuAl2 (θ phase), in which the moving element changes", "Diffusion of S in place of Cu, with one Cu vacancy, along grain boundaries of CuAl2 (θ phase), in which the boundary changes"], "method": "Plane-wave PAW r²SCAN, at a cutoff of 450 eV, with no spin–orbit coupling, zero-point energy, tunnelling or entropy. The periodic cell has 168 sites and one defect, 9.8 Å from its images. Its size is fixed, as are the atoms at its second boundary, 13.3 Å away. The perfect crystal's cell has 96 sites, and meshes that are about as dense. A learned potential proposed the defect's forms and the hops between them, some of several atoms at once, within about 4.5 Å of the boundary. An optimiser of ours then relaxed on r²SCAN's forces the forms that might be lowest, and the forms and saddles of the lowest routes, aiming at 0.03 eV/Å, on 4 k-points and with a Gaussian smearing of 0.25 eV. Those runs had no spin. It passed by those of the host's hops that the potential, corrected by the case's DFT results, put about 0.3 eV or more under their route's top. For some lesser hop it found only a path that stays under the route's top, and no saddle. Hops in which atoms pass from site to site in a ring round the cell, or that take an antisite about half its width from the rest of the defect, were left out. Each relaxed hop was traced from end to end, in steps that move no atom by more than about 1 Å, so a short one may have no points but its ends and its top. No frequencies were calculated. Each energy is a single point on 23 k-points, with a search for lower electronic states, extrapolated from a smearing of 0.15 eV. There the program solves a few k-points and interpolates to the rest, and the search's trials take a coarser mesh. The other methods are such single points on r²SCAN's deciding structures, on 23 k-points, scaled to their own volume of CuAl2: PBEsol (360 eV, lengths × 1.0011) and RPBE (360 eV, lengths × 1.0199). Lengths, charges and moments are r²SCAN's. A route is a chain of hops that carries S on without end, at least partly along the named direction, and its migration barrier is its highest point over that defect's lowest form. A guest and its vacancy or extra atom travel together, within about half the cell's width, so routes on which they part are left out. Of the host's atoms only Cu was sent from site to site, so forms and routes with antisites weren't sought, though any that turned up count. They could raise or lower the barrier. Each migration barrier counts from the lowest state in its own cell, so where the boundary binds the mover it can have a higher one than the crystal and still carry more.", "known_errors": "In random cases without a gap, a second search, twice as hard and on another potential, changed the easiest direction's value by 0.03 eV on average (2% of the mean value), and by over 0.1 eV in 4 of 32, and the other direction's by 0.02 eV on average (1% of the mean value), and by over 0.1 eV in 3 of 32. In tests, mostly of metals' grain boundaries, a new search in a cell of about twice the area changed the easiest direction's value by 0.15 eV on average (8% of the mean value), and by over 0.1 eV in 7 of 12, and the other direction's by 0.13 eV on average (6% of the mean value), and by over 0.1 eV in 3 of 11. One ordered boundary or interface at 0 K isn't a real one, which is more disordered and has many routes. ", "lab_check": "Too few measurements could be compared to pass or fail our migration barriers in conducting compounds. The mean error of r²SCAN was 1.56 eV for 3 loosely measured activation energies of guests in films of TiN (205% of their size, with all of ours too high). Such measurements disagree widely, and a film may have open gaps between its grains.", "clean_boundary": {"method": "r²SCAN", "crystal": "θ phase", "disorientation_deg": 77.37, "energy_J_m2": 0.232, "excess_volume_A": 0.16, "work_of_separation_J_m2": 2.21, "roomiest_hole_radius_A": 1.97, "roomiest_hole_radius_in_the_bulk_A": 1.85, "repeat_in_coincidence_cells": 1, "found_by": "A search of 2,770 trials on interatomic potentials, ranked by the learned PET-MAD, varied the grains' slide, the boundary's number of atoms and its repeat, at the crystal's composition. r²SCAN relaxed the lowest candidates, and this is the lowest of those that ended soundly, or the simplest that ties with it. Another form lies within 3% of its energy."}, "doubts": ["At the boundary a lone Cu vacancy's lowest route passes through antisites in r²SCAN. Those weren't sought systematically beside the guest, so the guest's barrier may be too high, and its values don't compare with that vacancy's.", "Some of these results are doubtful; see the notes after them."], "in_the_perfect_crystal": [{"defect": "S in place of Cu, with one Cu vacancy", "searched": {"PET-MAD": {"starts": 111, "forms": 53, "paths": 242}, "r²SCAN": {"forms": 5, "paths": 3, "further_tops_looked_at": 10}}, "forms": [{"form": "A", "S": {"neighbours_A": {"Al": [2.31, 2.43, 2.44, 2.64, 2.89], "Cu": [2.63]}, "next_atom_beyond_those_A": 3.27, "Voronoi_volume_A3": 17.0, "from_the_nearest_Cu_site_A": 2.37}, "antisites": ["Al on Cu, 2.4 Å from the empty site"], "atoms_between_sites": ["S"], "element_of_the_empty_site": "Cu", "emptiest_Cu_site_before_it_was_emptied": {"neighbours_A": {"Cu": [2.4, 2.4], "Al": [2.56, 2.56, 2.56, 2.56, 2.56, 2.56, 2.56, 2.56]}, "next_atom_beyond_those_A": 4.24, "Voronoi_volume_A3": 12.1}, "nearest_atom_to_that_site_now_A": 2.1, "S_to_that_A": 2.37, "host_atoms_well_off_their_sites": 1, "over_the_lowest_form_eV": {"r²SCAN": 0.0}}, {"form": "B", "S": {"neighbours_A": {"Al": [2.29, 2.41, 2.44, 2.52]}, "next_atom_beyond_those_A": 2.85, "Voronoi_volume_A3": 17.4, "from_the_nearest_Cu_site_A": 2.37}, "antisites": ["Al on Cu, 4.2 Å from the empty site"], "atoms_between_sites": ["S"], "element_of_the_empty_site": "Cu", "emptiest_Cu_site_before_it_was_emptied": {"neighbours_A": {"Cu": [2.4, 2.4], "Al": [2.56, 2.56, 2.56, 2.56, 2.56, 2.56, 2.56, 2.56]}, "next_atom_beyond_those_A": 4.24, "Voronoi_volume_A3": 12.1}, "nearest_atom_to_that_site_now_A": 0.21, "S_to_that_A": 2.71, "host_atoms_well_off_their_sites": 1, "over_the_lowest_form_eV": {"r²SCAN": 0.04}}, {"form": "C", "S": {"neighbours_A": {"Al": [2.4, 2.4, 2.4, 2.44], "Cu": [2.51]}, "next_atom_beyond_those_A": 2.91, "Voronoi_volume_A3": 16.3, "from_the_nearest_Cu_site_A": 2.53}, "antisites": ["Al on Cu, 2.4 Å from the empty site"], "atoms_between_sites": ["S"], "element_of_the_empty_site": "Cu", "emptiest_Cu_site_before_it_was_emptied": {"neighbours_A": {"Cu": [2.4, 2.4], "Al": [2.56, 2.56, 2.56, 2.56, 2.56, 2.56, 2.56, 2.56]}, "next_atom_beyond_those_A": 4.24, "Voronoi_volume_A3": 12.1}, "nearest_atom_to_that_site_now_A": 2.11, "S_to_that_A": 3.31, "host_atoms_well_off_their_sites": 1, "over_the_lowest_form_eV": {"r²SCAN": 0.4}}, {"form": "D", "S": {"neighbours_A": {"Al": [2.35, 2.38, 2.42, 2.76], "Cu": [2.51, 2.57]}, "next_atom_beyond_those_A": 3.22, "Voronoi_volume_A3": 16.3, "from_the_nearest_Cu_site_A": 2.51}, "antisites": ["Al on Cu, 4.8 Å from the empty site"], "atoms_between_sites": ["S"], "element_of_the_empty_site": "Cu", "emptiest_Cu_site_before_it_was_emptied": {"neighbours_A": {"Cu": [2.4, 2.4], "Al": [2.56, 2.56, 2.56, 2.56, 2.56, 2.56, 2.56, 2.56]}, "next_atom_beyond_those_A": 4.24, "Voronoi_volume_A3": 12.1}, "nearest_atom_to_that_site_now_A": 0.12, "S_to_that_A": 3.33, "host_atoms_well_off_their_sites": 1, "over_the_lowest_form_eV": {"r²SCAN": 0.73}}], "main_hops": [{"hop": 1, "between_forms": ["C", "A"], "atoms_that_move_A": [["S", 1.89]], "S_at_the_top": {"neighbours_A": {"Al": [2.37, 2.43], "Cu": [2.38]}, "next_atom_beyond_those_A": 2.74, "Voronoi_volume_A3": 16.3}, "top_over_its_two_ends_eV": {"r²SCAN": [0.13, 0.53]}, "top_over_the_lowest_form_eV": {"r²SCAN": 0.53}}, {"hop": 2, "between_forms": ["D", "one that isn't listed"], "atoms_that_move_A": [["Al", 2.01], ["S", 0.82]], "S_at_the_top": {"neighbours_A": {"Al": [2.29, 2.35, 2.36, 2.41], "Cu": [2.63]}, "next_atom_beyond_those_A": 2.97, "Voronoi_volume_A3": 14.8}, "top_over_the_lowest_form_eV": {"r²SCAN": 1.3}}, {"hop": 3, "between_forms": ["D", "A"], "atoms_that_move_A": [["Cu", 2.38]], "Cu_at_the_top": {"neighbours_A": {"Al": [2.35, 2.43, 2.45, 2.45]}, "next_atom_beyond_those_A": 2.87, "Voronoi_volume_A3": 15.7}, "top_over_its_two_ends_eV": {"r²SCAN": [0.58, 1.31]}, "top_over_the_lowest_form_eV": {"r²SCAN": 1.31}}], "lowest_route_in_any_direction": {"hops_in_a_repeat": 12, "repeat_A": 4.8, "highest_hop": 3, "migration_barrier_eV": {"r²SCAN": 1.31, "PBEsol": 1.19, "RPBE": 1.06}}}], "at_the_boundary": [{"defect": "S in place of Cu, with one Cu vacancy", "searched": {"PET-MAD": {"starts": 383, "forms": 269, "paths": 513}, "r²SCAN": {"forms": 18, "paths": 11, "further_tops_looked_at": 18}}, "forms": [{"form": "A", "S": {"height_A": 0.0, "neighbours_A": {"Al": [2.35, 2.35, 2.47, 2.6]}, "next_atom_beyond_those_A": 3.36, "Voronoi_volume_A3": 18.5, "from_the_nearest_Cu_site_A": 2.74}, "antisites": ["Al on Cu, 4.9 Å from the empty site"], "atoms_between_sites": ["Al", "Al", "S"], "element_of_the_empty_site": "Cu", "emptiest_Cu_site_before_it_was_emptied": {"height_A": 0.0, "neighbours_A": {"Al": [2.46, 2.48, 2.53, 2.56, 2.56, 2.64, 2.66, 2.66], "Cu": [2.49, 2.49]}, "next_atom_beyond_those_A": 4.18, "Voronoi_volume_A3": 12.6}, "nearest_atom_to_that_site_now_A": 0.48, "S_to_that_A": 3.05, "host_atoms_well_off_their_sites": 1, "over_the_lowest_form_eV": {"r²SCAN": 0.0}}, {"form": "B", "S": {"height_A": 2.27, "neighbours_A": {"Al": [2.39, 2.45, 2.53, 2.59, 2.63], "Cu": [2.88]}, "next_atom_beyond_those_A": 3.19, "Voronoi_volume_A3": 17.3, "from_the_nearest_Cu_site_A": 2.07}, "antisites": ["Al on Cu, 2.4 Å from the empty site"], "atoms_between_sites": ["S"], "element_of_the_empty_site": "Cu", "emptiest_Cu_site_before_it_was_emptied": {"height_A": 3.81, "neighbours_A": {"Cu": [2.41, 2.41], "Al": [2.55, 2.55, 2.55, 2.56, 2.56, 2.57, 2.57, 2.58]}, "next_atom_beyond_those_A": 3.99, "Voronoi_volume_A3": 12.2}, "nearest_atom_to_that_site_now_A": 0.41, "S_to_that_A": 3.03, "host_atoms_well_off_their_sites": 1, "over_the_lowest_form_eV": {"r²SCAN": 0.53}}, {"form": "C", "S": {"height_A": 0.04, "neighbours_A": {"Al": [2.2, 2.33, 2.33, 2.4]}, "next_atom_beyond_those_A": 3.26, "Voronoi_volume_A3": 16.6, "from_the_nearest_Cu_site_A": 2.79}, "emptiest_Cu_site_before_it_was_emptied": {"height_A": 0.0, "neighbours_A": {"Al": [2.46, 2.48, 2.53, 2.56, 2.56, 2.64, 2.66, 2.66], "Cu": [2.49, 2.49]}, "next_atom_beyond_those_A": 4.18, "Voronoi_volume_A3": 12.6}, "nearest_atom_to_that_site_now_A": 2.29, "S_to_that_A": 2.79, "over_the_lowest_form_eV": {"r²SCAN": 0.89}}, {"form": "D", "S": {"height_A": 1.98, "neighbours_A": {"Cu": [2.32], "Al": [2.39, 2.41, 2.45, 2.7]}, "next_atom_beyond_those_A": 2.98, "Voronoi_volume_A3": 16.6, "from_the_nearest_Cu_site_A": 2.26}, "antisites": ["Al on Cu, 4.9 Å from the empty site"], "atoms_between_sites": ["S"], "element_of_the_empty_site": "Cu", "emptiest_Cu_site_before_it_was_emptied": {"height_A": 0.0, "neighbours_A": {"Al": [2.46, 2.48, 2.53, 2.56, 2.56, 2.64, 2.66, 2.66], "Cu": [2.49, 2.49]}, "next_atom_beyond_those_A": 4.18, "Voronoi_volume_A3": 12.6}, "nearest_atom_to_that_site_now_A": 2.36, "S_to_that_A": 3.36, "host_atoms_well_off_their_sites": 1, "over_the_lowest_form_eV": {"r²SCAN": 1.46}}], "main_hops": [{"hop": 1, "between_forms": ["C", "D"], "atoms_that_move_A": [["Al", 2.39], ["S", 2.25], ["Al", 0.94]], "S_at_the_top": {"height_A": 1.91, "neighbours_A": {"Cu": [2.37], "Al": [2.43, 2.45, 2.47, 2.62, 2.7]}, "next_atom_beyond_those_A": 3.06, "Voronoi_volume_A3": 15.3}, "top_over_its_two_ends_eV": {"r²SCAN": [1.02, 0.44]}, "top_over_the_lowest_form_eV": {"r²SCAN": 1.9}}, {"hop": 2, "between_forms": ["one that isn't listed", "one that isn't listed"], "atoms_that_move_A": [["S", 2.88], ["Al", 2.36]], "S_at_the_top": {"height_A": 2.11, "neighbours_A": {"Al": [2.21, 2.29, 2.39, 2.39]}, "next_atom_beyond_those_A": 3.02, "Voronoi_volume_A3": 16.7}, "top_over_the_lowest_form_eV": {"r²SCAN": 1.93}}, {"hop": 3, "between_forms": ["D", "B"], "atoms_that_move_A": [["Cu", 2.49]], "Cu_at_the_top": {"height_A": 1.26, "neighbours_A": {"S": [2.35], "Al": [2.4, 2.41, 2.45, 2.59]}, "next_atom_beyond_those_A": 2.92, "Voronoi_volume_A3": 15.4}, "top_over_its_two_ends_eV": {"r²SCAN": [0.5, 1.44]}, "top_over_the_lowest_form_eV": {"r²SCAN": 1.96}}], "lowest_route_along_[010]": {"hops_in_a_repeat": 20, "repeat_A": {"[010]": 3.0, "[-101]": 3.84}, "highest_hop": 3, "migration_barrier_eV": {"r²SCAN": 1.96, "PBEsol": 1.66, "RPBE": 1.61}}, "lowest_route_along_[-101]": {"hops_in_a_repeat": 20, "repeat_A": {"[010]": 3.0, "[-101]": 3.84}, "highest_hop": 3, "migration_barrier_eV": {"r²SCAN": 1.96, "PBEsol": 1.66, "RPBE": 1.61}}}], "result": {"in the perfect crystal": {"migration_barrier_eV": {"r²SCAN": 1.31, "PBEsol": 1.19, "RPBE": 1.06}}, "along [010]": {"migration_barrier_eV": {"r²SCAN": 1.96, "PBEsol": 1.66, "RPBE": 1.61}}, "along [-101]": {"migration_barrier_eV": {"r²SCAN": 1.96, "PBEsol": 1.66, "RPBE": 1.61}}, "segregation_energy_eV_negative_if_bound": {"r²SCAN": -0.9, "PBEsol": -0.61, "RPBE": -0.71}, "easiest_top_over_the_lowest_state_in_the_perfect_crystal_eV": {"r²SCAN": 1.06, "PBEsol": 1.06, "RPBE": 0.9}, "easiest_direction_less_the_perfect_crystal_eV": {"r²SCAN": 0.66, "PBEsol": 0.47, "RPBE": 0.55}, "agreement": "The methods agree on the sign. In r²SCAN, PBEsol and RPBE the migration barrier is higher along the boundary. They span 0.19 eV, or 29% of the largest.", "with_the_segregation_energy_counted": {"about": "That difference plus the segregation energy is the change in the activation energy of the flux that this defect carries, while it's dilute and in equilibrium with the perfect crystal. A strongly bound one soon fills its sites, and then gains less. Another defect may carry more.", "easiest_direction_less_the_perfect_crystal_eV": {"r²SCAN": -0.25, "PBEsol": -0.14, "RPBE": -0.16}, "agreement": "The methods agree on the sign. In r²SCAN, PBEsol and RPBE that flux has a lower activation energy along the boundary. They span 0.11 eV, or 44% of the largest."}, "log10_rates": {"about": "The common logarithm of (kT/h) exp(−E/kT), per second, with that migration barrier as E. The prefactor is assumed, and entropies and correlation are left out, so it may be off by a few powers of ten. It's for a defect that is already there.", "at_100_C": {"easiest direction": {"r²SCAN": -13.6, "PBEsol": -9.5, "RPBE": -8.9, "spread": 4.7}, "perfect crystal": {"r²SCAN": -4.8, "PBEsol": -3.2, "RPBE": -1.4, "spread": 3.4}}, "at_400_C": {"easiest direction": {"r²SCAN": -1.5, "PBEsol": 0.7, "RPBE": 1.1, "spread": 2.6}, "perfect crystal": {"r²SCAN": 3.3, "PBEsol": 4.2, "RPBE": 5.2, "spread": 1.9}}}}, "structures": {"of": "S in place of Cu, with one Cu vacancy, at the boundary, relaxed in r²SCAN", "cell_A": [[9.0021, -3.8423, 0.0], [6.0014, 7.6847, 0.0], [0.0, 0.0, 26.5595]], "boundary_at_z_A": 13.28, "symbols": "Al Al Al Al Al Al Al Al Al Al Al Al Al Al Al Al Cu Cu Cu Cu Cu Cu Cu Cu Cu Cu Cu Cu Al Al Al Al Al Al Al Al Al Al Al Al Al Al Al Al Al Al Al Al Al Al Al Al Al Al Al Al Al Al Al Al Al Al Al Al Al Al Al Al Al Al Al Al Al Al Al Al Al Al Al Al Al Al Al Al Al Al Al Al Al Al Al Al Al Al Al Al Al Al Al Al Al Al Al Al Al Al Al Al Al Al Al Al Al Al Al Al Al Al Al Al Al Al Al Al Cu Cu Cu Cu Cu Cu Cu Cu Cu Cu Cu Cu Cu Cu Cu Cu Cu Cu Cu Cu Cu Cu Cu Cu Cu Cu Cu Cu Cu Cu Cu Cu Cu Cu Cu Cu Cu Cu Cu Cu Cu Cu S", "lowest_form_A": [[1.08, 3.94, 0.0], [-2.0, 4.81, 0.0], [-0.94, 2.45, 1.57], [-0.94, 2.45, 24.99], [7.08, 3.94, 0.0], [4.01, 4.81, 0.0], [5.07, 2.45, 1.57], [5.07, 2.45, 24.99], [4.08, 7.78, 0.0], [1.0, 8.65, 0.0], [2.07, 6.29, 1.57], [2.07, 6.29, 24.99], [10.08, 7.78, 0.0], [7.01, 8.65, 0.0], [8.07, 6.29, 1.57], [8.07, 6.29, 24.99], [0.04, 6.2, 0.0], [-0.03, 0.06, 1.96], [-0.03, 0.06, 24.6], [6.04, 6.2, 0.0], [5.97, 0.06, 1.96], [5.97, 0.06, 24.6], [3.04, 10.04, 0.0], [2.97, 3.9, 1.96], [2.97, 3.9, 24.6], [9.04, 10.04, 0.0], [8.97, 3.9, 1.96], [8.97, 3.9, 24.6], [-0.9, 5.44, 2.36], [0.96, 3.93, 3.49], [-2.04, 3.09, 4.17], [-0.95, 5.44, 5.35], [2.05, 4.59, 6.02], [-2.04, 3.1, 7.18], [0.98, 2.26, 7.87], [2.06, 4.61, 9.1], [-0.98, 3.81, 9.69], [1.01, 2.28, 10.77], [1.05, 5.36, 11.64], [-2.66, 5.03, 13.28], [1.91, 2.94, 13.28], [1.05, 5.36, 14.92], [1.01, 2.28, 15.79], [-0.98, 3.81, 16.87], [2.05, 4.6, 17.47], [0.98, 2.26, 18.7], [-2.04, 3.1, 19.38], [2.05, 4.59, 20.54], [-0.96, 5.43, 21.21], [-2.04, 3.09, 22.39], [0.96, 3.93, 23.08], [-0.9, 5.43, 24.2], [5.1, 5.43, 2.36], [6.96, 3.93, 3.49], [3.96, 3.09, 4.17], [5.04, 5.44, 5.36], [8.06, 4.58, 6.03], [3.97, 3.1, 7.21], [6.99, 2.27, 7.88], [8.06, 4.61, 9.08], [5.04, 3.77, 9.76], [6.94, 2.31, 10.84], [7.16, 5.58, 11.6], [4.81, 3.68, 13.29], [7.53, 3.49, 13.28], [7.16, 5.57, 14.96], [6.94, 2.31, 15.73], [5.04, 3.77, 16.8], [8.06, 4.61, 17.48], [6.99, 2.26, 18.68], [3.98, 3.1, 19.35], [8.06, 4.59, 20.53], [5.05, 5.44, 21.21], [3.97, 3.09, 22.4], [6.96, 3.93, 23.07], [5.1, 5.43, 24.2], [2.1, 9.27, 2.36], [3.96, 7.76, 3.48], [0.96, 6.92, 4.16], [2.04, 9.27, 5.33], [5.04, 8.42, 6.01], [0.97, 6.93, 7.23], [3.96, 6.09, 7.89], [5.06, 8.41, 8.99], [2.07, 7.61, 9.75], [3.98, 6.14, 10.95], [4.35, 9.5, 11.4], [1.68, 7.49, 13.28], [4.51, 7.55, 13.28], [4.36, 9.51, 15.16], [3.98, 6.14, 15.62], [2.07, 7.61, 16.81], [5.05, 8.41, 17.57], [3.97, 6.09, 18.68], [0.97, 6.93, 19.34], [5.04, 8.43, 20.55], [2.04, 9.27, 21.23], [0.96, 6.92, 22.4], [3.96, 7.76, 23.08], [2.1, 9.27, 24.2], [8.1, 9.28, 2.36], [9.97, 7.77, 3.49], [6.95, 6.93, 4.16], [8.05, 9.28, 5.34], [11.04, 8.44, 6.01], [6.97, 6.93, 7.21], [9.96, 6.08, 7.87], [11.05, 8.46, 9.04], [8.04, 7.63, 9.73], [9.94, 6.15, 10.9], [9.89, 9.1, 11.7], [7.7, 7.8, 13.29], [11.5, 6.26, 13.28], [9.88, 9.09, 14.86], [9.94, 6.15, 15.66], [8.04, 7.63, 16.83], [11.05, 8.46, 17.53], [9.96, 6.08, 18.7], [6.97, 6.93, 19.35], [11.05, 8.43, 20.55], [8.05, 9.27, 21.22], [6.96, 6.93, 22.4], [9.97, 7.77, 23.07], [8.1, 9.27, 24.2], [-0.0, 1.59, 3.8], [0.01, 3.09, 5.68], [0.01, 4.61, 7.54], [0.02, 6.1, 9.46], [0.02, 7.68, 11.34], [0.02, 7.68, 15.23], [0.02, 6.11, 17.1], [0.01, 4.6, 19.02], [0.01, 3.09, 20.89], [-0.0, 1.59, 22.76], [6.0, 1.6, 3.8], [6.01, 3.1, 5.69], [6.01, 4.61, 7.56], [6.01, 6.11, 9.45], [6.02, 7.73, 11.34], [6.01, 7.73, 15.23], [6.01, 6.11, 17.11], [6.01, 4.61, 19.0], [6.01, 3.1, 20.88], [6.0, 1.6, 22.76], [3.0, 5.43, 3.8], [3.0, 6.92, 5.67], [3.0, 8.43, 7.52], [2.99, 9.95, 9.38], [2.92, 11.51, 11.26], [3.09, 5.47, 13.28], [2.92, 11.51, 15.31], [2.99, 9.95, 17.19], [3.0, 8.43, 19.04], [3.0, 6.92, 20.89], [3.0, 5.43, 22.76], [9.0, 5.43, 3.8], [9.0, 6.92, 5.67], [9.01, 8.43, 7.53], [9.04, 9.96, 9.4], [9.06, 11.51, 11.34], [9.09, 5.55, 13.28], [9.06, 11.5, 15.23], [9.04, 9.96, 17.16], [9.01, 8.43, 19.03], [9.0, 6.93, 20.89], [9.0, 5.43, 22.76], [-0.19, 4.23, 13.28]], "top_of_the_easiest_route_A": [[1.08, 3.94, 0.0], [-2.0, 4.81, 0.0], [-0.94, 2.45, 1.57], [-0.94, 2.45, 24.99], [7.08, 3.94, 0.0], [4.01, 4.81, 0.0], [5.07, 2.45, 1.57], [5.07, 2.45, 24.99], [4.08, 7.78, 0.0], [1.0, 8.65, 0.0], [2.07, 6.29, 1.57], [2.07, 6.29, 24.99], [10.08, 7.78, 0.0], [7.01, 8.65, 0.0], [8.07, 6.29, 1.57], [8.07, 6.29, 24.99], [0.04, 6.2, 0.0], [-0.03, 0.06, 1.96], [-0.03, 0.06, 24.6], [6.04, 6.2, 0.0], [5.97, 0.06, 1.96], [5.97, 0.06, 24.6], [3.04, 10.04, 0.0], [2.97, 3.9, 1.96], [2.97, 3.9, 24.6], [9.04, 10.04, 0.0], [8.97, 3.9, 1.96], [8.97, 3.9, 24.6], [-0.9, 5.43, 2.37], [0.97, 3.93, 3.51], [-2.02, 3.1, 4.17], [-0.95, 5.46, 5.41], [2.03, 4.62, 6.04], [-2.01, 3.12, 7.25], [0.97, 2.29, 7.91], [2.12, 4.53, 9.1], [-1.0, 3.78, 9.82], [0.9, 2.25, 10.93], [0.89, 4.86, 11.86], [-1.13, 3.68, 13.49], [2.11, 2.72, 13.32], [0.95, 5.15, 14.9], [0.9, 2.22, 15.67], [-0.99, 3.73, 16.78], [2.04, 4.56, 17.48], [0.96, 2.21, 18.67], [-2.05, 3.06, 19.32], [2.04, 4.57, 20.52], [-0.96, 5.41, 21.19], [-2.05, 3.07, 22.39], [0.96, 3.91, 23.06], [-0.9, 5.42, 24.2], [5.11, 5.43, 2.36], [6.97, 3.93, 3.51], [3.96, 3.09, 4.17], [5.05, 5.44, 5.36], [8.04, 4.59, 6.03], [3.95, 3.11, 7.22], [6.97, 2.3, 7.96], [7.99, 4.76, 9.16], [5.06, 3.75, 9.74], [6.78, 2.19, 10.96], [6.85, 5.18, 11.71], [4.96, 3.68, 13.39], [8.09, 2.71, 13.22], [7.02, 5.22, 14.87], [6.92, 2.22, 15.59], [5.07, 3.7, 16.79], [8.04, 4.55, 17.45], [6.96, 2.2, 18.65], [3.96, 3.06, 19.34], [8.06, 4.55, 20.52], [5.04, 5.41, 21.2], [3.95, 3.07, 22.39], [6.96, 3.91, 23.06], [5.1, 5.42, 24.2], [2.1, 9.28, 2.37], [3.98, 7.78, 3.49], [0.96, 6.93, 4.17], [2.07, 9.28, 5.33], [5.06, 8.46, 6.01], [1.0, 7.01, 7.19], [3.92, 6.1, 7.89], [5.06, 8.49, 9.05], [0.18, 6.31, 9.73], [3.84, 6.04, 10.91], [4.03, 9.21, 11.76], [2.04, 7.5, 13.62], [5.03, 6.64, 13.3], [3.93, 9.03, 14.86], [3.93, 6.05, 15.67], [2.03, 7.55, 16.76], [5.05, 8.4, 17.47], [3.96, 6.05, 18.66], [0.95, 6.9, 19.31], [5.04, 8.41, 20.52], [2.04, 9.25, 21.19], [0.95, 6.91, 22.39], [3.96, 7.76, 23.06], [2.1, 9.27, 24.19], [8.1, 9.28, 2.37], [9.97, 7.78, 3.5], [6.96, 6.94, 4.17], [8.04, 9.3, 5.38], [11.07, 8.43, 6.05], [6.95, 6.94, 7.2], [9.99, 6.07, 7.87], [11.08, 8.44, 9.07], [7.85, 7.72, 9.68], [9.82, 6.41, 10.72], [9.95, 9.05, 11.73], [7.93, 7.46, 13.24], [10.75, 6.61, 13.25], [9.94, 8.99, 14.89], [9.88, 6.05, 15.72], [8.02, 7.56, 16.83], [11.05, 8.38, 17.47], [9.96, 6.05, 18.65], [6.95, 6.9, 19.35], [11.05, 8.4, 20.53], [8.04, 9.25, 21.2], [6.96, 6.91, 22.39], [9.96, 7.75, 23.06], [8.1, 9.26, 24.19], [0.01, 1.61, 3.82], [0.01, 3.13, 5.72], [0.02, 4.7, 7.68], [0.18, 8.33, 12.02], [-0.02, 1.46, 13.33], [0.02, 7.61, 15.18], [-0.01, 6.05, 17.09], [-0.0, 4.56, 18.98], [-0.01, 3.07, 20.86], [-0.0, 1.58, 22.75], [6.0, 1.6, 3.81], [5.99, 3.09, 5.7], [6.0, 4.62, 7.57], [5.91, 6.12, 9.47], [5.97, 7.63, 11.34], [5.96, 1.44, 13.31], [6.06, 7.57, 15.26], [6.0, 6.05, 17.12], [6.0, 4.55, 19.0], [6.0, 3.06, 20.87], [6.0, 1.58, 22.75], [3.01, 5.44, 3.8], [3.02, 6.94, 5.67], [3.04, 8.47, 7.53], [3.0, 9.92, 9.44], [2.98, 11.42, 11.37], [2.99, 5.23, 13.32], [2.97, 11.4, 15.23], [3.01, 9.89, 17.1], [3.0, 8.4, 18.98], [3.0, 6.9, 20.86], [2.99, 5.42, 22.75], [9.0, 5.44, 3.81], [9.02, 6.94, 5.7], [9.02, 8.44, 7.56], [9.03, 9.92, 9.46], [9.09, 11.4, 11.35], [9.04, 11.42, 15.28], [9.01, 9.89, 17.12], [9.0, 8.4, 19.0], [9.0, 6.9, 20.86], [9.0, 5.42, 22.75], [2.22, 7.78, 10.99]]}, "notes_on_the_results": {"doubts": ["For S in place of Cu, with one Cu vacancy, at the boundary: its lowest form has an atom on another element's site, and might come apart. Such forms weren't sought systematically, so other cells may have one that was missed. In r²SCAN, at the relaxations' settings, it lies 0.77 eV under the lowest relaxed form with none, from which its barriers would be that much lower. The relaxed hops of its routes don't pass that form, so its barriers assume equilibrium between the forms, and leaving it may take more.", "For S in place of Cu, with one Cu vacancy, at the boundary: its route along [010] passes a form with an atom on another element's site, and such routes weren't sought systematically.", "For S in place of Cu, with one Cu vacancy, at the boundary: its route along [-101] passes a form with an atom on another element's site, and such routes weren't sought systematically.", "For S in place of Cu, with one Cu vacancy, in the perfect crystal: its lowest form has an atom on another element's site, and might come apart. Such forms weren't sought systematically, so other cells may have one that was missed. In r²SCAN, at the relaxations' settings, it lies 1.17 eV under the lowest relaxed form with none, from which its barriers would be that much lower.", "For S in place of Cu, with one Cu vacancy, in the perfect crystal: its route in any direction passes a form with an atom on another element's site, and such routes weren't sought systematically."]}, "run_times": ["search for forms and paths on the learned potential PET-MAD (167 atoms): 6,307 s on 16 vCPUs (Intel Xeon).", "r²SCAN relaxations of forms, paths and saddles in the DFT code, 10 runs (167 atoms): 12 to 169 s each on one H100.", "force constants on the learned potential PET-MAD, from which DFT's optimiser starts, 6 runs (167 atoms): 46 to 297 s each on 8 vCPUs (AMD EPYC, Intel Xeon).", "search for forms and paths on the learned potential PET-MAD, 11 runs (95 to 167 atoms): 2 to 2,787 s each on 8 vCPUs (AMD EPYC, Intel Xeon).", "r²SCAN single point, with a search for lower electronic states, in the DFT code, 7 runs (167 atoms): 29 to 41 s each on one H100.", "PBEsol stresses of the perfect crystal, for its lattice, in the DFT code (6 atoms): 51 s on 16 vCPUs (AMD EPYC).", "PBEsol single point, with a search for lower electronic states, in the DFT code, 3 runs (167 atoms): 18 to 24 s each on one H100.", "RPBE stresses of the perfect crystal, for its lattice, in the DFT code (6 atoms): 49 s on 16 vCPUs (AMD EPYC).", "RPBE single point, with a search for lower electronic states, in the DFT code, 3 runs (167 atoms): 19 to 22 s each on one H100.", "r²SCAN single point, with a search for lower electronic states, in the DFT code (168 atoms): 33 s on one H200.", "PBEsol single point, with a search for lower electronic states, in the DFT code (168 atoms): 17 s on one H200.", "RPBE single point, with a search for lower electronic states, in the DFT code (168 atoms): 19 s on one H200.", "r²SCAN relaxations of forms, paths and saddles in the DFT code, 10 runs (95 atoms): 86 to 946 s each on 8 vCPUs (AMD EPYC, Intel Xeon).", "r²SCAN single point, with a search for lower electronic states, in the DFT code, 8 runs (95 to 96 atoms): 247 to 439 s each on 8 vCPUs (AMD EPYC, AMD EPYC 9755, Intel Xeon).", "PBEsol single point, with a search for lower electronic states, in the DFT code, 5 runs (95 to 96 atoms): 116 to 166 s each on 8 vCPUs (AMD EPYC, AMD EPYC 9755).", "RPBE single point, with a search for lower electronic states, in the DFT code, 5 runs (95 to 96 atoms): 129 to 522 s each on 8 vCPUs (AMD EPYC, AMD EPYC 9755, Intel Xeon)."]}